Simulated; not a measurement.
{"formula": "La3Mg3Ir", "space_group": "Fd-3m", "property": "plasma frequency and Fermi velocity", "method": {"name": "r²SCAN", "program": "The DFT code and BoltzTraP2 26.3.1", "known_error": "In our tests on 28 metals, its plasma frequencies missed the measured ones by 13% in the median and were mostly too high, most of all in the magnets Fe and FeSn, at 1.7 and 2.6 times the measured."}, "notes": ["BoltzTraP2 interpolated the bands from 1240 irreducible k-points. The sums over the Fermi surface are at 300 K, without spin–orbit coupling. The plasma frequency is Drude's, unscreened. All electrons are taken to have one mean free path λ, which isn't calculated. Correlations that make electrons heavier are left out."], "structure": {"origin_choice": 2, "cell": {"a": 15.001}, "sites": [["La", "48f", 0.426, 0.125, 0.125], ["Mg", "16c", 0, 0, 0], ["Mg", "32e", 0.2, 0.2, 0.2], ["Ir", "16d", 0.5, 0.5, 0.5]], "relaxed_in": "r²SCAN", "starting_structure": "a guess, made by putting other elements into another crystal's structure, and relaxing or resizing it with learned potentials"}, "values": {"plasma_frequency_eV": 1.92, "rms_fermi_velocity_1e5_m_per_s": 2.3, "resistivity_times_mean_free_path_1e-16_ohm_m2": 32.8}, "ground_state": {"method": "r²SCAN", "program": "dft", "energy_above_hull_meV_per_atom": 0, "magnetic_order": "none"}, "notes_on_the_results": {"notes": ["On their own k-mesh, these sums have 0.81 states per eV and atom at the Fermi level."]}, "run_times": {"this_property": ["r²SCAN single point with band energies, 14 runs (28 atoms, 4×4×4 k-mesh): from 11 s (bands at 10 k-points) to 6.8 min (bands at 620 k-points) on 16 vCPUs, summing to 37 min.", "BoltzTraP2, band interpolation and Boltzmann transport, 7 runs (28 atoms, 16 bands): from 4 s (10 irreducible k-points) to 45 s (1,240 irreducible k-points) on 4 vCPUs (AMD EPYC), summing to 79 s.", "Together these used 10 vCPU-hours."]}}